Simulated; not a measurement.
{"formula": "Sc7Ir2Se2", "space_group": "Imm2", "property": "orbital make-up of the electronic states", "method": {"name": "r²SCAN, with Löwdin's projections of the states", "program": "our DFT code", "known_error": "In our tests on 61 crystals, our DFT code and VASP agreed within 0.05 eV on a centre and 1 point on a share nine times in ten, but another choice of orbitals often changes a share by 10 to 60% of itself, and typically moves a centre by 0.1 eV, or by 0.3 for an early metal's d and 0.7 for a metal's p."}, "notes": ["Our DFT code projects the states on free atoms' orbitals, made orthogonal by Löwdin's method, and our own script averages over energy, so counts and shares are approximate.", "A shell's centre is the mean energy of the middle 80% of its filled states, over all its element's atoms, and its marks are the means around their 10% and 90% points. Its count includes its share of the bonds, so a formally empty shell has one too.", "Energies are from the Fermi level, and states are counted down to −12 eV, or −17 for Sc 3d and Se 4p. A shell may have gaps between its marks, so its centre is a mean and needn't be a level. Weight in a distant band can pull a mark far out, and the centre too.", "Densities of states are of both spins, and are converged to about 5%, except beside narrow peaks and in dips. Those at the Fermi level are averaged over about 0.1 eV, so beside a steep edge they take in its tail.", "The rest of the states lies in shells that aren't named, such as most elements' outer s, or in no orbital, as between the atoms. Most metals' empty p shells aren't projected on, so their neighbours' counts and shares take in part of that weight.", "The d shell of Sc is wide enough to take in part of the neighbours' states, so its weight in the filled states and at the Fermi level can be too high.", "These states are calculated without spin–orbit coupling, which would split Ir 5d and Se 4p."], "values": {"filled_shells": {"Sc 3d": {"electrons_per_atom": 1.8, "centre_eV": -2.04, "lower_mark_eV": -4.9, "upper_mark_eV": -0.3}, "Ir 5d": {"electrons_per_atom": 8.1, "centre_eV": -3.0, "lower_mark_eV": -3.6, "upper_mark_eV": -2.3}, "Se 4p": {"electrons_per_atom": 4.8, "centre_eV": -4.81, "lower_mark_eV": -6.0, "upper_mark_eV": -3.0}}, "states_at_the_fermi_level_per_eV_per_atom": 0.51, "mean_states_per_eV_per_atom_in_ranges_from_the_fermi_level": {"−1.5 to 0 eV": 0.61, "−0.3 to 0 eV": 0.53, "0 to 0.3 eV": 0.69, "0 to 1.5 eV": 0.92}, "shares_at_the_fermi_level_percent": {"Sc 3d": 78, "Ir 5d": 6, "Se 4p": 1, "the rest": 16}, "states_at_the_fermi_level_per_eV_per_atom_of_its_element": {"Sc 3d": 0.63, "Ir 5d": 0.16, "Se 4p": 0.019}}, "structure": {"cell": {"a": 3.705, "b": 13.99, "c": 8.626}, "sites": [["Sc", "2a", 0, 0, 0], ["Sc", "4d", 0, 0.125, 0.4129], ["Sc", "4d", 0, 0.3163, 0.6334], ["Sc", "4d", 0, 0.3613, 0.2596], ["Ir", "4d", 0, 0.2357, 0.9358], ["Se", "2a", 0, 0, 0.6595], ["Se", "2b", 0, 0.5, 0.757]], "relaxed_in": "r²SCAN", "starting_structure": "a guess, made by putting other elements into another crystal's structure, and relaxing or resizing it with learned potentials"}, "ground_state": {"method": "r²SCAN", "program": "our DFT code", "energy_above_hull_meV_per_atom": 0, "magnetic_order": "none"}, "notes_on_the_results": {"notes": ["Within 1.5 eV of the Fermi level the density of states, per eV and atom and averaged over about 0.1 eV, is highest (1.20) at +0.80 eV. Within 1.5 eV of the Fermi level it is lowest (0.23) at the lower end of that range."]}, "run_times": {"this_property": ["Our DFT code, r²SCAN single point with density of states (11 atoms, 10×10×10 k-mesh, 19×19×19 k-mesh for the density of states): 3.5 min on 16 vCPUs (AMD EPYC)."]}}